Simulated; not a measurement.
{"formula": "NaSi3As3", "space_group": "Pbam", "property": "Bader charges", "method": {"name": "r²SCAN, with Bader's analysis of the density", "program": "our DFT code", "known_error": "In our tests on over 100 crystals, our DFT code's and VASP's mean charges of an element differed by 0.01 e in the median, and by about 0.3 e at most, in perchlorates, where our DFT code's match a calculation with all the electrons."}, "notes": ["Sites are numbered by element in the order of the structure's list, and are given only where an element's atoms differ by 0.05 e or more.", "A Bader charge is not an oxidation state: in a salt it's usually smaller, and in an alloy it also counts how the atoms share the space.", "Our own script averages the atoms' charges, and gives any maximum of the density on a bond between two like atoms of a non-metal or metalloid to those atoms.", "The remaining notes are on the crystal's structure and ground state.", "The gap in r²SCAN is typically 20 to 30% too narrow, by our tests."], "values": {"mean_charges_e": {"Na": 0.86, "Si": 0.79, "As": -1.07}, "charges_of_unlike_sites_e": {"Si1": 0.57, "Si2": 0.93, "Si3": 0.85, "As1": -0.96, "As2": -1.2, "As3": -1.07}, "mean_basin_volumes_Å3": {"Na": 11.3, "Si": 15.6, "As": 35.7}}, "structure": {"cell": {"a": 10.065, "b": 18.033, "c": 3.647}, "sites": [["Na", "4g", 0.1648, 0.2031, 0], ["Si", "4g", 0.1119, 0.985, 0], ["Si", "4g", 0.1741, 0.8601, 0], ["Si", "4h", 0.0947, 0.4633, 0.5], ["As", "4g", 0.0883, 0.3799, 0], ["As", "4h", 0.1062, 0.7879, 0.5], ["As", "4h", 0.217, 0.0462, 0.5]], "relaxed_in": "r²SCAN", "starting_structure": "a guess, made by putting other elements into another crystal's structure, and relaxing or resizing it with learned potentials"}, "ground_state": {"method": "r²SCAN", "program": "our DFT code", "energy_above_hull_meV_per_atom": 0, "magnetic_order": "none"}, "run_times": {"this_property": ["Our DFT code, r²SCAN single point with Bader charges (28 atoms, 72 k-points): 33 s on 16 vCPUs (Intel Xeon)."]}}